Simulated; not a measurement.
{"formula": "V12NiGe3", "space_group": "Pmmm", "property": "Bader charges", "method": {"name": "r²SCAN, with Bader's analysis of the density", "program": "our DFT code", "known_error": "In our tests on over 100 crystals, our DFT code's and VASP's mean charges of an element differed by 0.01 e in the median, and by about 0.3 e at most, in perchlorates, where our DFT code's match a calculation with all the electrons."}, "notes": ["A Bader charge is not an oxidation state: in a salt it's usually smaller, and in an alloy it also counts how the atoms share the space.", "Our own script averages the atoms' charges, and gives any maximum of the density on a bond between two like atoms of a non-metal or metalloid to those atoms.", "Electrons between the atoms, as in an electride, count as an atom's unless the density has a maximum there."], "caution": "The crystal's structure or ground state is in some doubt; see the notes after the results.", "structure": {"cell": {"a": 4.715, "b": 4.718, "c": 9.426}, "sites": [["V", "2m", 0, 0.2557, 0], ["V", "2n", 0, 0.247, 0.5], ["V", "2s", 0.5, 0, 0.1171], ["V", "2s", 0.5, 0, 0.3693], ["V", "4x", 0.2514, 0.5, 0.2467], ["Ni", "1f", 0.5, 0.5, 0], ["Ge", "1h", 0.5, 0.5, 0.5], ["Ge", "2q", 0, 0, 0.2507]], "relaxed_in": "r²SCAN", "starting_structure": "a guess, made by putting other elements into another crystal's structure, and relaxing or resizing it with learned potentials"}, "values": {"mean_charges_e": {"V": 0.47, "Ni": -1.44, "Ge": -1.41}, "mean_basin_volumes_Å3": {"V": 11.6, "Ni": 15.9, "Ge": 18.1}}, "ground_state": {"method": "r²SCAN", "program": "our DFT code", "energy_above_hull_meV_per_atom": 15, "magnetic_order": "antiferromagnetic", "kind_of_order_is_decided_in_this_method": false}, "notes_on_the_results": {"notes": ["The remaining notes are on the crystal's structure and ground state.", "The magnetic order is undecided, since the lowest states are too close to rank with confidence. DFT often gives a metal weak moments that the real one lacks, so this one's may not be real."]}, "run_times": {"this_property": ["Our DFT code, r²SCAN single point with Bader charges (32 atoms, 224 k-points, spin-polarised): 3.7 min on 16 vCPUs (AMD EPYC)."]}}